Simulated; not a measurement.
{"property": "segregation of a dopant, solute or vacancy to a planar fault", "host": "GaN", "host_structure": "wurtzite", "fault": "prismatic stacking fault on (1 1 -2 0), with a shift of 1/2[1 -1 0 1]", "guest": "interstitial Cu, at a charge of +1", "series": ["Interstitials at the prismatic stacking fault on (1 1 -2 0), with a shift of 1/2[1 -1 0 1] in wurtzite GaN"], "definition": "A segregation energy is that of the cell with the guest at a site, less that with it at the reference, 8.8 Å from the fault's middle. A negative one means that the fault binds the guest. The cell has a uniform background of opposite charge, and no free carriers. The record is for this charge alone, which needn't be the stable one.", "method": "r²SCAN, with plane waves and PAW, in a fixed periodic cell of 240 sites, in which the faults lie 24 Å apart and the guest 10.4 Å from its images. The learned potential PET-MAD, which knows no charge, relaxed 52 starts, in the empty spheres and bonds near the fault and far from it. r²SCAN relaxed every atom from 24 starts, among them the potential's lowest forms, shaken and without symmetry. The plane waves faded out smoothly about a cutoff of 510 eV, with Gaussian smearing of 0.01 eV, and energies are taken to zero width. The k-mesh was 2×2×1, shifted off Γ. The DFT code's search for lower electronic states ran on each final structure, and included magnetic ones. HSE06 and PBEsol repeated the main sites as single points on r²SCAN's structures, at 480 and 480 eV. The structures were scaled by 1.000 for PBEsol, which brings the pure host to that functional's own volume. There is no spin–orbit coupling, and no vibration or temperature. Neighbours are listed out to 2.37 Å, or to 1.22 times the nearest one's distance if that is more.", "known_errors": "No segregation energy has been checked against a measurement. Wider or longer cells moved ten guests' energies by 0.003 eV (3%) on average, and at most by 0.019. A search with about three times the starts, and harder shakes, changed one of 32 cases drawn at random by over 0.01 eV: an interstitial H, by 0.08. None of those guests had a lone pair.", "segregation_energy_on_the_lowest_site_found_in_the_fault's_own_layers_eV": {"r2SCAN": -2.462, "HSE06": -2.427, "PBEsol": -2.298}, "agreement": "The methods agree on the sign. They span 0.164, or 7% of their mean size.", "sites": [{"height_ang": 0.0, "segregation_energy_eV": {"r2SCAN": -2.462, "HSE06": -2.427, "PBEsol": -2.298}, "r2SCAN": {"neighbours_ang": "2 N at 1.930", "bader_charge_e": 0.46, "gap_on_a_mesh_that_misses_the_band_edges_eV": 3.07}}, {"height_ang": 0.0, "segregation_energy_eV": {"r2SCAN": 0.943}, "r2SCAN": {"neighbours_ang": "2 N at 1.813, 2 Ga at 2.225", "bader_charge_e": 0.36, "gap_on_a_mesh_that_misses_the_band_edges_eV": 2.96}}, {"height_ang": 1.44, "segregation_energy_eV": {"r2SCAN": -0.702}, "r2SCAN": {"neighbours_ang": "1 N at 1.959, 1 N at 2.024, 1 Ga at 2.329", "bader_charge_e": 0.46, "gap_on_a_mesh_that_misses_the_band_edges_eV": 2.74}}, {"height_ang": 1.97, "segregation_energy_eV": {"r2SCAN": -0.659}, "r2SCAN": {"neighbours_ang": "1 N at 1.892, 1 N at 1.904, 1 Ga at 2.251, 1 N at 2.314, 1 Ga at 2.349", "bader_charge_e": 0.43, "gap_on_a_mesh_that_misses_the_band_edges_eV": 2.8}}, {"height_ang": -4.09, "segregation_energy_eV": {"r2SCAN": 0.024}, "r2SCAN": {"neighbours_ang": "2 N at 1.984, 1 N at 1.996, 1 Ga at 2.358, 2 Ga at 2.369, 1 Ga at 2.398, 1 Ga at 2.403, 1 Ga at 2.408", "bader_charge_e": 0.47, "gap_on_a_mesh_that_misses_the_band_edges_eV": 2.99}}, {"height_ang": 5.67, "segregation_energy_eV": {"r2SCAN": 0.01}, "r2SCAN": {"neighbours_ang": "2 N at 1.989, 1 N at 1.997, 3 Ga at 2.359, 2 Ga at 2.401, 1 Ga at 2.407", "bader_charge_e": 0.46, "gap_on_a_mesh_that_misses_the_band_edges_eV": 3.0}}, {"height_ang": -8.85, "role": "the reference", "stands_at_eV": 0.0, "r2SCAN": {"neighbours_ang": "3 N at 1.991, 1 Ga at 2.357, 2 Ga at 2.364, 3 Ga at 2.404", "bader_charge_e": 0.46, "gap_on_a_mesh_that_misses_the_band_edges_eV": 2.99}}, {"height_ang": -10.44, "segregation_energy_eV": {"r2SCAN": 0.0}, "r2SCAN": {"neighbours_ang": "3 N at 1.991, 1 Ga at 2.357, 2 Ga at 2.365, 3 Ga at 2.404", "bader_charge_e": 0.46, "gap_on_a_mesh_that_misses_the_band_edges_eV": 2.98}}, {"height_ang": -10.44, "segregation_energy_eV": {"r2SCAN": 0.611}, "r2SCAN": {"neighbours_ang": "1 N at 1.797, 1 N at 1.858, 1 Ga at 2.148, 1 Ga at 2.293", "bader_charge_e": 0.43, "gap_on_a_mesh_that_misses_the_band_edges_eV": 3.04}}, {"height_ang": 12.03, "segregation_energy_eV": {"r2SCAN": 0.0}, "r2SCAN": {"neighbours_ang": "3 N at 1.991, 1 Ga at 2.358, 2 Ga at 2.364, 3 Ga at 2.405", "bader_charge_e": 0.46, "gap_on_a_mesh_that_misses_the_band_edges_eV": 2.98}}], "clean_fault_r2SCAN": {"energy_mJ_per_m2": 1021, "expansion_along_the_normal_ang": 0.185, "volume_for_each_site_ang3": 11.47}, "perfect_crystal_r2SCAN": {"space_group": "P6_3mc (186)", "unstrained_cell_to_which_the_indices_refer": {"a_ang": 3.184, "b_ang": 3.184, "c_ang": 5.184, "alpha": 90.0, "beta": 90.0, "gamma": 120.0}, "bulk_modulus_at_fixed_shape_and_sites_GPa": 197, "unstrained_gap_eV": 2.37}, "structures_r2SCAN": {"about": "The atoms are those nearest the guest, in Å from it, with z along the fault's normal.", "cell_ang": [[10.369, 0.0, 0.0], [0.0, 11.029, 0.0], [-2.592, 0.0, 24.063]], "at_a_height_of_0.0_ang": ["Cu 0.000 0.000 0.000", "N -0.123 -1.701 -0.904", "N -0.123 1.701 0.904", "Ga -0.873 1.951 -1.082", "Ga -0.873 -1.951 1.082", "N -0.160 0.952 -2.557", "N -0.160 -0.952 2.557", "Ga 1.853 -1.836 -0.940", "Ga 1.853 1.836 0.940", "Ga -0.820 -0.883 -2.536", "Ga -0.820 0.883 2.536", "N 2.444 1.790 -0.934", "N 2.444 -1.790 0.934", "Ga 1.796 0.915 -2.504", "Ga 1.796 -0.915 2.504", "N -2.776 1.813 -0.953", "N -2.776 -1.813 0.953"], "at_the_reference": ["Cu 0.000 0.000 0.000", "N -0.600 -1.897 0.000", "N -0.601 0.948 -1.646", "N -0.601 0.949 1.645", "Ga -1.311 1.960 0.000", "Ga -1.309 -0.983 -1.706", "Ga -1.309 -0.982 1.706", "Ga 1.449 0.953 1.665", "Ga 1.449 -1.919 0.000", "Ga 1.449 0.954 -1.665", "N 2.019 1.842 0.000", "N 2.020 -0.930 -1.604", "N 2.020 -0.931 1.604"]}, "run_times": ["r²SCAN relaxation of the perfect crystal, in the DFT code (4 atoms): 12 s on 8 vCPUs (AMD EPYC).", "a search of a boundary's structures on the learned potential PET-MAD (60 atoms): 46 s on 16 vCPUs (AMD EPYC).", "r²SCAN relaxation of a fault, with single points of it and of the perfect crystal, in the DFT code (60 atoms): 368 s on 16 vCPUs (AMD EPYC).", "a search of a guest's sites and forms on the learned potential PET-MAD (240 atoms): 385 s on 16 vCPUs (Intel Xeon).", "r²SCAN runs of the wide cell without a guest, in the DFT code, 2 runs (240 atoms): 30 to 142 s each on 16 vCPUs (AMD EPYC).", "r²SCAN relaxation and single point of a guest at one site, in the DFT code, 24 runs (241 atoms): 527 to 2,392 s each on 16 vCPUs (AMD EPYC, AMD EPYC 9R45, Intel Xeon, Intel Xeon 6975P-C).", "HSE06 single points on r²SCAN's structures, in the DFT code (241 atoms): 59 s on one H100.", "PBEsol search for the perfect crystal's volume, in the DFT code (4 atoms): 4 s on 8 vCPUs (AMD EPYC).", "PBEsol single points on r²SCAN's structures, in the DFT code, 2 runs (241 atoms): 323 to 415 s each on 16 vCPUs (AMD EPYC 9755, Intel Xeon)."]}